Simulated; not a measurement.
{"series": "Thermal ALD from Ni(Me-amd)2 and AlCl3 and then H2", "what_changes": "the film or its face", "about": "These values are gathered from the members' own records, and the series may have further members that aren't given here. A pair of members is compared in the methods that have both. The methods disagree on it if two put it in opposite orders, each by more than any stated margin, and it's otherwise too close to tell if one is within that margin. Signs are counted likewise. A percentage is null where the mean size is within the margin. Agreement between methods doesn't show that they're right.", "quantities": [{"quantity": "the lowest temperature at which the precursor by itself goes on depositing its metal, or a carbide, nitride, oxide or phosphide of it, in K", "methods_and_checks": ["Our own mean-field simulations of thermal ALD on one face of the film, every 25 °C from 50 to 650 °C, with rate constants from plane-wave DFT: rev-vdW-DF2's structures and vibrations, and each functional's single points. Doses are 10 Pa of the precursor for 2 s and 100 Pa of each co-reactant for 10 s. optB88-vdW is close kin to rev-vdW-DF2, and RPBE has no dispersion, which can give a molecule a false barrier to landing. The model has only the film's own surface and buries free carbon only where a quantity says so, so it can miss the decomposition that ends a real window. It assumes that by-products never return, so that an uphill cycle can run, that a dose of Si or B limits itself, and that just one layer of a compound film can react in a cycle, and mixes freely. It also assumes that H and a co-reactant's own species don't crowd the precursor's, though in DFT's layers they do. Many windows rest on that, so a note gives rev-vdW-DF2's value with shared crowding where it differs. Each cycle has its own list of steps, whose choice can change a carbon-bearing precursor's growth hundreds of times, and decide whether there is any. A full layer can jam, since a step's products need their whole size in it, which can give a false lack of growth. Growth can be very sensitive to those sizes: making one residue 7% smaller cut one cycle's a hundredfold, and giving fragments that differ only in H their own sizes, in place of one, moved some onsets by over 200 K, in several functionals alike. Growth counts as the film's where it's near its composition, the precursor doesn't go on depositing with its residues, and no one foreign solid stays favoured, with over one atom a nm² of its foreign elements on the face, through all the doses (in unlimited growth, the precursor's) of the last cycle, or of most of the last ones where they swing. One usually is after some dose, so a real film may be impure. Growth doesn't count as self-limited where a longer dose of the precursor, or of a co-reactant with Al or Zn, was found to raise the deposit steeply, to several layers. All four functionals put every checked deposition from a halide, a carbonyl or RuO4 too far uphill, by about half of its enthalpy's mean size, so a lack of growth, or etching, may be false even where they agree. This model missed our pass mark against published processes (70% of each outcome right, and temperatures within 50 K, better than guessing their median and 75% in order). So did an earlier version, whose cases guided its changes. It ran at its own doses, on flat faces, and is fitted to no case, but wasn't built blind to any. Growth counted, self-limited or not, at any temperature that the paper tried, unless one foreign solid stayed favoured. The figures are rev-vdW-DF2's. Its new cases are too few for a pass. Of 6 processes that grew the metal, it grew it in 3, but all of those are just old cases with one more dose. In 6 that grew an oxide or a nitride, it grew no metal, but nothing else either. For 7 precursors, its temperatures of decomposition were a mean 219 K from the published ones (42% of the absolute temperature; +162 K with its sign), or 120 K (23%; +40 K) if their carbon can become graphite, against 85 K for guessing their median. Many of the published ones are only upper bounds, and one is disputed. On the old cases, which are no test of the changes, it grew the metal in 19 of the 24 that did (RPBE in 4, and rev-vdW-DF2 in 2 if every adsorbate crowds every other), and wrongly in 3 of the 11 that didn't. It was off by 78 K (16%; +58 K) in 18 lowest reported temperatures of growth, against 47 K for guessing, and by 267 K (50%; +255 K) in 8 of decomposition, or 126 K (24%; +37 K) with graphite, against 86 K. Temperatures outside 50 to 650 °C count as those ends, and without graphite 9 of the 15 precursors didn't decompose below 650 °C. Most of the processes that grew the metal burn the ligands of Ru, Rh or Ir, and none confirms the model's growth from a chloride, or of a silicide or an aluminide. The model also missed our pass mark on published processes for Co, Cu, Ni, Pt, W and four nitrides, with no silicide or aluminide among them. They were listed beforehand, but the model was then changed after runs on closely related cycles, and a few weren't calculated. In rev-vdW-DF2 it grew the metal in 13 of 15 that did (7 if every adsorbate crowds every other, and 4 in RPBE), though two of those were only a Cu precursor's own decomposition. The count stayed at 13 until more of nitrogen's steps were added, which made it 14, but that came after these results had been seen, so the gain is no test. It grew the metal in just 2 of 12 more that had been set aside as poorer tests. It grew a conducting nitride in 2 of 10 that did, and only from 450 °C. Of 28 that gave an oxide, another nitride or nothing, it wrongly grew the conductor in 11 (4 with that crowding), and nothing in 14. With O₂ or O₃ as the only co-reactant, all 12 processes of Co, Cu, Ni and W really gave oxides, but it gave the metal in 7. It was off by a mean 122 K (23% of the absolute temperature; +89 K with its sign) in 11 lowest reported temperatures of growth, most of all on the nitrides, against 79 K for guessing their median. In 11 temperatures of decomposition, many only bounds and none on Cu or Ni, it was off by 264 K (51%; +264 K), or 135 K (26%; +84 K) with graphite, against 66 K. Those figures count as 650 °C the 2 that didn't grow below that, and the 7 that didn't decompose (1 with graphite)."], "members": [{"member": "NiAl(100)", "note": "Perhaps lower in rev-vdW-DF2. With shared crowding, 448 K. Any metal from the precursor by itself grows at this compound face's rates, though it would soon cover the face, so such growth may be false. As the precursor lands, a ligand already lets go of much of its hold on the metal, so its binding includes that, and its first barriers aren't those of the whole molecule. Whether a search finds such a form is partly chance, and can make similar precursors' binding differ by over 2 eV. The precursor's carbon has no sink in the model's main runs, so any that stays shuts the face, and limits the growth by assumption. A lack of deposition by the precursor alone, or a window's upper end, is therefore no sign that it's stable. In the other limit, if its carbon can also become graphite with no barrier, which may be too easy, the precursor alone first goes on depositing at 50 °C in rev-vdW-DF2. Only bare C atoms and chains become graphite, so any other fragments can jam the face, and delay that by over 100 K.", "r²SCAN+rVV10": 373.0, "optB88-vdW": 348.0, "RPBE": 348.0}, {"member": "NiAl(110)", "note": "With shared crowding, 398 K. Any metal from the precursor by itself grows at this compound face's rates, though it would soon cover the face, so such growth may be false. As the precursor lands, a ligand already lets go of much of its hold on the metal, so its binding includes that, and its first barriers aren't those of the whole molecule. Whether a search finds such a form is partly chance, and can make similar precursors' binding differ by over 2 eV. The precursor's carbon has no sink in the model's main runs, so any that stays shuts the face, and limits the growth by assumption. A lack of deposition by the precursor alone, or a window's upper end, is therefore no sign that it's stable. In the other limit, if its carbon can also become graphite with no barrier, which may be too easy, the precursor alone first goes on depositing at 75 °C in rev-vdW-DF2. Only bare C atoms and chains become graphite, so any other fragments can jam the face, and delay that by over 100 K.", "rev-vdW-DF2": 348.0, "r²SCAN+rVV10": 598.0, "optB88-vdW": 398.0, "RPBE": 473.0}, {"member": "Ni₂Al₃(10-11)", "note": "No temperature can be given in r²SCAN+rVV10 and optB88-vdW. With shared crowding, none. Any metal from the precursor by itself grows at this compound face's rates, though it would soon cover the face, so such growth may be false. As the precursor lands, a ligand already lets go of much of its hold on the metal, so its binding includes that, and its first barriers aren't those of the whole molecule. Whether a search finds such a form is partly chance, and can make similar precursors' binding differ by over 2 eV. The precursor's carbon has no sink in the model's main runs, so any that stays shuts the face, and limits the growth by assumption. A lack of deposition by the precursor alone, or a window's upper end, is therefore no sign that it's stable. In the other limit, if its carbon can also become graphite with no barrier, which may be too easy, the precursor alone first goes on depositing at 100 °C in rev-vdW-DF2. Only bare C atoms and chains become graphite, so any other fragments can jam the face, and delay that by over 100 K. Near or below the simulated amounts of C* and N*, DFT's layers rebuild the face or react, so their saturation is unsure, and a real face may go on reacting.", "rev-vdW-DF2": 373.0, "RPBE": 373.0}]}, {"quantity": "the lowest temperature at which one dose of the precursor by itself leaves a C atom a nm² in broken ligands, in K", "methods_and_checks": ["Our own mean-field simulations of thermal ALD on one face of the film, every 25 °C from 50 to 650 °C, with rate constants from plane-wave DFT: rev-vdW-DF2's structures and vibrations, and each functional's single points. Doses are 10 Pa of the precursor for 2 s and 100 Pa of each co-reactant for 10 s. optB88-vdW is close kin to rev-vdW-DF2, and RPBE has no dispersion, which can give a molecule a false barrier to landing. The model has only the film's own surface and buries free carbon only where a quantity says so, so it can miss the decomposition that ends a real window. It assumes that by-products never return, so that an uphill cycle can run, that a dose of Si or B limits itself, and that just one layer of a compound film can react in a cycle, and mixes freely. It also assumes that H and a co-reactant's own species don't crowd the precursor's, though in DFT's layers they do. Many windows rest on that, so a note gives rev-vdW-DF2's value with shared crowding where it differs. Each cycle has its own list of steps, whose choice can change a carbon-bearing precursor's growth hundreds of times, and decide whether there is any. A full layer can jam, since a step's products need their whole size in it, which can give a false lack of growth. Growth can be very sensitive to those sizes: making one residue 7% smaller cut one cycle's a hundredfold, and giving fragments that differ only in H their own sizes, in place of one, moved some onsets by over 200 K, in several functionals alike. Growth counts as the film's where it's near its composition, the precursor doesn't go on depositing with its residues, and no one foreign solid stays favoured, with over one atom a nm² of its foreign elements on the face, through all the doses (in unlimited growth, the precursor's) of the last cycle, or of most of the last ones where they swing. One usually is after some dose, so a real film may be impure. Growth doesn't count as self-limited where a longer dose of the precursor, or of a co-reactant with Al or Zn, was found to raise the deposit steeply, to several layers. All four functionals put every checked deposition from a halide, a carbonyl or RuO4 too far uphill, by about half of its enthalpy's mean size, so a lack of growth, or etching, may be false even where they agree. This model missed our pass mark against published processes (70% of each outcome right, and temperatures within 50 K, better than guessing their median and 75% in order). So did an earlier version, whose cases guided its changes. It ran at its own doses, on flat faces, and is fitted to no case, but wasn't built blind to any. Growth counted, self-limited or not, at any temperature that the paper tried, unless one foreign solid stayed favoured. The figures are rev-vdW-DF2's. Its new cases are too few for a pass. Of 6 processes that grew the metal, it grew it in 3, but all of those are just old cases with one more dose. In 6 that grew an oxide or a nitride, it grew no metal, but nothing else either. For 7 precursors, its temperatures of decomposition were a mean 219 K from the published ones (42% of the absolute temperature; +162 K with its sign), or 120 K (23%; +40 K) if their carbon can become graphite, against 85 K for guessing their median. Many of the published ones are only upper bounds, and one is disputed. On the old cases, which are no test of the changes, it grew the metal in 19 of the 24 that did (RPBE in 4, and rev-vdW-DF2 in 2 if every adsorbate crowds every other), and wrongly in 3 of the 11 that didn't. It was off by 78 K (16%; +58 K) in 18 lowest reported temperatures of growth, against 47 K for guessing, and by 267 K (50%; +255 K) in 8 of decomposition, or 126 K (24%; +37 K) with graphite, against 86 K. Temperatures outside 50 to 650 °C count as those ends, and without graphite 9 of the 15 precursors didn't decompose below 650 °C. Most of the processes that grew the metal burn the ligands of Ru, Rh or Ir, and none confirms the model's growth from a chloride, or of a silicide or an aluminide. The model also missed our pass mark on published processes for Co, Cu, Ni, Pt, W and four nitrides, with no silicide or aluminide among them. They were listed beforehand, but the model was then changed after runs on closely related cycles, and a few weren't calculated. In rev-vdW-DF2 it grew the metal in 13 of 15 that did (7 if every adsorbate crowds every other, and 4 in RPBE), though two of those were only a Cu precursor's own decomposition. The count stayed at 13 until more of nitrogen's steps were added, which made it 14, but that came after these results had been seen, so the gain is no test. It grew the metal in just 2 of 12 more that had been set aside as poorer tests. It grew a conducting nitride in 2 of 10 that did, and only from 450 °C. Of 28 that gave an oxide, another nitride or nothing, it wrongly grew the conductor in 11 (4 with that crowding), and nothing in 14. With O₂ or O₃ as the only co-reactant, all 12 processes of Co, Cu, Ni and W really gave oxides, but it gave the metal in 7. It was off by a mean 122 K (23% of the absolute temperature; +89 K with its sign) in 11 lowest reported temperatures of growth, most of all on the nitrides, against 79 K for guessing their median. In 11 temperatures of decomposition, many only bounds and none on Cu or Ni, it was off by 264 K (51%; +264 K), or 135 K (26%; +84 K) with graphite, against 66 K. Those figures count as 650 °C the 2 that didn't grow below that, and the 7 that didn't decompose (1 with graphite)."], "members": [{"member": "NiAl(100)", "note": "Perhaps lower in rev-vdW-DF2, r²SCAN+rVV10, optB88-vdW and RPBE. Any metal from the precursor by itself grows at this compound face's rates, though it would soon cover the face, so such growth may be false. As the precursor lands, a ligand already lets go of much of its hold on the metal, so its binding includes that, and its first barriers aren't those of the whole molecule. Whether a search finds such a form is partly chance, and can make similar precursors' binding differ by over 2 eV. The precursor's carbon has no sink in the model's main runs, so any that stays shuts the face, and limits the growth by assumption. A lack of deposition by the precursor alone, or a window's upper end, is therefore no sign that it's stable. In the other limit, if its carbon can also become graphite with no barrier, which may be too easy, the precursor alone first goes on depositing at 50 °C in rev-vdW-DF2. Only bare C atoms and chains become graphite, so any other fragments can jam the face, and delay that by over 100 K."}, {"member": "NiAl(110)", "note": "None up to 923 K in RPBE. Perhaps lower in r²SCAN+rVV10. With shared crowding, 398 K. Any metal from the precursor by itself grows at this compound face's rates, though it would soon cover the face, so such growth may be false. As the precursor lands, a ligand already lets go of much of its hold on the metal, so its binding includes that, and its first barriers aren't those of the whole molecule. Whether a search finds such a form is partly chance, and can make similar precursors' binding differ by over 2 eV. The precursor's carbon has no sink in the model's main runs, so any that stays shuts the face, and limits the growth by assumption. A lack of deposition by the precursor alone, or a window's upper end, is therefore no sign that it's stable. In the other limit, if its carbon can also become graphite with no barrier, which may be too easy, the precursor alone first goes on depositing at 75 °C in rev-vdW-DF2. Only bare C atoms and chains become graphite, so any other fragments can jam the face, and delay that by over 100 K.", "rev-vdW-DF2": 348.0, "optB88-vdW": 398.0}, {"member": "Ni₂Al₃(10-11)", "note": "Perhaps lower in rev-vdW-DF2, r²SCAN+rVV10, optB88-vdW and RPBE. Any metal from the precursor by itself grows at this compound face's rates, though it would soon cover the face, so such growth may be false. As the precursor lands, a ligand already lets go of much of its hold on the metal, so its binding includes that, and its first barriers aren't those of the whole molecule. Whether a search finds such a form is partly chance, and can make similar precursors' binding differ by over 2 eV. The precursor's carbon has no sink in the model's main runs, so any that stays shuts the face, and limits the growth by assumption. A lack of deposition by the precursor alone, or a window's upper end, is therefore no sign that it's stable. In the other limit, if its carbon can also become graphite with no barrier, which may be too easy, the precursor alone first goes on depositing at 100 °C in rev-vdW-DF2. Only bare C atoms and chains become graphite, so any other fragments can jam the face, and delay that by over 100 K. Near or below the simulated amounts of C* and N*, DFT's layers rebuild the face or react, so their saturation is unsure, and a real face may go on reacting."}]}, {"quantity": "the lowest temperature at which the precursor by itself goes on depositing if its carbon can also become graphite with no barrier, in K", "methods_and_checks": ["Our own mean-field simulations of thermal ALD on one face of the film, every 25 °C from 50 to 650 °C, with rate constants from plane-wave DFT: rev-vdW-DF2's structures and vibrations, and each functional's single points. Doses are 10 Pa of the precursor for 2 s and 100 Pa of each co-reactant for 10 s. optB88-vdW is close kin to rev-vdW-DF2, and RPBE has no dispersion, which can give a molecule a false barrier to landing. The model has only the film's own surface and buries free carbon only where a quantity says so, so it can miss the decomposition that ends a real window. It assumes that by-products never return, so that an uphill cycle can run, that a dose of Si or B limits itself, and that just one layer of a compound film can react in a cycle, and mixes freely. It also assumes that H and a co-reactant's own species don't crowd the precursor's, though in DFT's layers they do. Many windows rest on that, so a note gives rev-vdW-DF2's value with shared crowding where it differs. Each cycle has its own list of steps, whose choice can change a carbon-bearing precursor's growth hundreds of times, and decide whether there is any. A full layer can jam, since a step's products need their whole size in it, which can give a false lack of growth. Growth can be very sensitive to those sizes: making one residue 7% smaller cut one cycle's a hundredfold, and giving fragments that differ only in H their own sizes, in place of one, moved some onsets by over 200 K, in several functionals alike. Growth counts as the film's where it's near its composition, the precursor doesn't go on depositing with its residues, and no one foreign solid stays favoured, with over one atom a nm² of its foreign elements on the face, through all the doses (in unlimited growth, the precursor's) of the last cycle, or of most of the last ones where they swing. One usually is after some dose, so a real film may be impure. Growth doesn't count as self-limited where a longer dose of the precursor, or of a co-reactant with Al or Zn, was found to raise the deposit steeply, to several layers. All four functionals put every checked deposition from a halide, a carbonyl or RuO4 too far uphill, by about half of its enthalpy's mean size, so a lack of growth, or etching, may be false even where they agree. This model missed our pass mark against published processes (70% of each outcome right, and temperatures within 50 K, better than guessing their median and 75% in order). So did an earlier version, whose cases guided its changes. It ran at its own doses, on flat faces, and is fitted to no case, but wasn't built blind to any. Growth counted, self-limited or not, at any temperature that the paper tried, unless one foreign solid stayed favoured. The figures are rev-vdW-DF2's. Its new cases are too few for a pass. Of 6 processes that grew the metal, it grew it in 3, but all of those are just old cases with one more dose. In 6 that grew an oxide or a nitride, it grew no metal, but nothing else either. For 7 precursors, its temperatures of decomposition were a mean 219 K from the published ones (42% of the absolute temperature; +162 K with its sign), or 120 K (23%; +40 K) if their carbon can become graphite, against 85 K for guessing their median. Many of the published ones are only upper bounds, and one is disputed. On the old cases, which are no test of the changes, it grew the metal in 19 of the 24 that did (RPBE in 4, and rev-vdW-DF2 in 2 if every adsorbate crowds every other), and wrongly in 3 of the 11 that didn't. It was off by 78 K (16%; +58 K) in 18 lowest reported temperatures of growth, against 47 K for guessing, and by 267 K (50%; +255 K) in 8 of decomposition, or 126 K (24%; +37 K) with graphite, against 86 K. Temperatures outside 50 to 650 °C count as those ends, and without graphite 9 of the 15 precursors didn't decompose below 650 °C. Most of the processes that grew the metal burn the ligands of Ru, Rh or Ir, and none confirms the model's growth from a chloride, or of a silicide or an aluminide. The model also missed our pass mark on published processes for Co, Cu, Ni, Pt, W and four nitrides, with no silicide or aluminide among them. They were listed beforehand, but the model was then changed after runs on closely related cycles, and a few weren't calculated. In rev-vdW-DF2 it grew the metal in 13 of 15 that did (7 if every adsorbate crowds every other, and 4 in RPBE), though two of those were only a Cu precursor's own decomposition. The count stayed at 13 until more of nitrogen's steps were added, which made it 14, but that came after these results had been seen, so the gain is no test. It grew the metal in just 2 of 12 more that had been set aside as poorer tests. It grew a conducting nitride in 2 of 10 that did, and only from 450 °C. Of 28 that gave an oxide, another nitride or nothing, it wrongly grew the conductor in 11 (4 with that crowding), and nothing in 14. With O₂ or O₃ as the only co-reactant, all 12 processes of Co, Cu, Ni and W really gave oxides, but it gave the metal in 7. It was off by a mean 122 K (23% of the absolute temperature; +89 K with its sign) in 11 lowest reported temperatures of growth, most of all on the nitrides, against 79 K for guessing their median. In 11 temperatures of decomposition, many only bounds and none on Cu or Ni, it was off by 264 K (51%; +264 K), or 135 K (26%; +84 K) with graphite, against 66 K. Those figures count as 650 °C the 2 that didn't grow below that, and the 7 that didn't decompose (1 with graphite)."], "members": [{"member": "NiAl(100)", "note": "Perhaps lower in rev-vdW-DF2. With shared crowding, 448 K. Any metal from the precursor by itself grows at this compound face's rates, though it would soon cover the face, so such growth may be false. As the precursor lands, a ligand already lets go of much of its hold on the metal, so its binding includes that, and its first barriers aren't those of the whole molecule. Whether a search finds such a form is partly chance, and can make similar precursors' binding differ by over 2 eV. The precursor's carbon has no sink in the model's main runs, so any that stays shuts the face, and limits the growth by assumption. A lack of deposition by the precursor alone, or a window's upper end, is therefore no sign that it's stable. In the other limit, if its carbon can also become graphite with no barrier, which may be too easy, the precursor alone first goes on depositing at 50 °C in rev-vdW-DF2. Only bare C atoms and chains become graphite, so any other fragments can jam the face, and delay that by over 100 K.", "r²SCAN+rVV10": 373.0, "optB88-vdW": 348.0, "RPBE": 348.0}, {"member": "NiAl(110)", "note": "With shared crowding, 398 K. Any metal from the precursor by itself grows at this compound face's rates, though it would soon cover the face, so such growth may be false. As the precursor lands, a ligand already lets go of much of its hold on the metal, so its binding includes that, and its first barriers aren't those of the whole molecule. Whether a search finds such a form is partly chance, and can make similar precursors' binding differ by over 2 eV. The precursor's carbon has no sink in the model's main runs, so any that stays shuts the face, and limits the growth by assumption. A lack of deposition by the precursor alone, or a window's upper end, is therefore no sign that it's stable. In the other limit, if its carbon can also become graphite with no barrier, which may be too easy, the precursor alone first goes on depositing at 75 °C in rev-vdW-DF2. Only bare C atoms and chains become graphite, so any other fragments can jam the face, and delay that by over 100 K.", "rev-vdW-DF2": 348.0, "r²SCAN+rVV10": 598.0, "optB88-vdW": 398.0, "RPBE": 473.0}, {"member": "Ni₂Al₃(10-11)", "note": "No temperature can be given in r²SCAN+rVV10 and optB88-vdW. With shared crowding, none. Any metal from the precursor by itself grows at this compound face's rates, though it would soon cover the face, so such growth may be false. As the precursor lands, a ligand already lets go of much of its hold on the metal, so its binding includes that, and its first barriers aren't those of the whole molecule. Whether a search finds such a form is partly chance, and can make similar precursors' binding differ by over 2 eV. The precursor's carbon has no sink in the model's main runs, so any that stays shuts the face, and limits the growth by assumption. A lack of deposition by the precursor alone, or a window's upper end, is therefore no sign that it's stable. In the other limit, if its carbon can also become graphite with no barrier, which may be too easy, the precursor alone first goes on depositing at 100 °C in rev-vdW-DF2. Only bare C atoms and chains become graphite, so any other fragments can jam the face, and delay that by over 100 K. Near or below the simulated amounts of C* and N*, DFT's layers rebuild the face or react, so their saturation is unsure, and a real face may go on reacting.", "rev-vdW-DF2": 373.0, "RPBE": 373.0}]}, {"quantity": "the width of the film's window of self-limited growth up to 400 °C, in K (25 for each temperature in it)", "methods_and_checks": ["Our own mean-field simulations of thermal ALD on one face of the film, every 25 °C from 50 to 650 °C, with rate constants from plane-wave DFT: rev-vdW-DF2's structures and vibrations, and each functional's single points. Doses are 10 Pa of the precursor for 2 s and 100 Pa of each co-reactant for 10 s. optB88-vdW is close kin to rev-vdW-DF2, and RPBE has no dispersion, which can give a molecule a false barrier to landing. The model has only the film's own surface and buries free carbon only where a quantity says so, so it can miss the decomposition that ends a real window. It assumes that by-products never return, so that an uphill cycle can run, that a dose of Si or B limits itself, and that just one layer of a compound film can react in a cycle, and mixes freely. It also assumes that H and a co-reactant's own species don't crowd the precursor's, though in DFT's layers they do. Many windows rest on that, so a note gives rev-vdW-DF2's value with shared crowding where it differs. Each cycle has its own list of steps, whose choice can change a carbon-bearing precursor's growth hundreds of times, and decide whether there is any. A full layer can jam, since a step's products need their whole size in it, which can give a false lack of growth. Growth can be very sensitive to those sizes: making one residue 7% smaller cut one cycle's a hundredfold, and giving fragments that differ only in H their own sizes, in place of one, moved some onsets by over 200 K, in several functionals alike. Growth counts as the film's where it's near its composition, the precursor doesn't go on depositing with its residues, and no one foreign solid stays favoured, with over one atom a nm² of its foreign elements on the face, through all the doses (in unlimited growth, the precursor's) of the last cycle, or of most of the last ones where they swing. One usually is after some dose, so a real film may be impure. Growth doesn't count as self-limited where a longer dose of the precursor, or of a co-reactant with Al or Zn, was found to raise the deposit steeply, to several layers. All four functionals put every checked deposition from a halide, a carbonyl or RuO4 too far uphill, by about half of its enthalpy's mean size, so a lack of growth, or etching, may be false even where they agree. This model missed our pass mark against published processes (70% of each outcome right, and temperatures within 50 K, better than guessing their median and 75% in order). So did an earlier version, whose cases guided its changes. It ran at its own doses, on flat faces, and is fitted to no case, but wasn't built blind to any. Growth counted, self-limited or not, at any temperature that the paper tried, unless one foreign solid stayed favoured. The figures are rev-vdW-DF2's. Its new cases are too few for a pass. Of 6 processes that grew the metal, it grew it in 3, but all of those are just old cases with one more dose. In 6 that grew an oxide or a nitride, it grew no metal, but nothing else either. For 7 precursors, its temperatures of decomposition were a mean 219 K from the published ones (42% of the absolute temperature; +162 K with its sign), or 120 K (23%; +40 K) if their carbon can become graphite, against 85 K for guessing their median. Many of the published ones are only upper bounds, and one is disputed. On the old cases, which are no test of the changes, it grew the metal in 19 of the 24 that did (RPBE in 4, and rev-vdW-DF2 in 2 if every adsorbate crowds every other), and wrongly in 3 of the 11 that didn't. It was off by 78 K (16%; +58 K) in 18 lowest reported temperatures of growth, against 47 K for guessing, and by 267 K (50%; +255 K) in 8 of decomposition, or 126 K (24%; +37 K) with graphite, against 86 K. Temperatures outside 50 to 650 °C count as those ends, and without graphite 9 of the 15 precursors didn't decompose below 650 °C. Most of the processes that grew the metal burn the ligands of Ru, Rh or Ir, and none confirms the model's growth from a chloride, or of a silicide or an aluminide. The model also missed our pass mark on published processes for Co, Cu, Ni, Pt, W and four nitrides, with no silicide or aluminide among them. They were listed beforehand, but the model was then changed after runs on closely related cycles, and a few weren't calculated. In rev-vdW-DF2 it grew the metal in 13 of 15 that did (7 if every adsorbate crowds every other, and 4 in RPBE), though two of those were only a Cu precursor's own decomposition. The count stayed at 13 until more of nitrogen's steps were added, which made it 14, but that came after these results had been seen, so the gain is no test. It grew the metal in just 2 of 12 more that had been set aside as poorer tests. It grew a conducting nitride in 2 of 10 that did, and only from 450 °C. Of 28 that gave an oxide, another nitride or nothing, it wrongly grew the conductor in 11 (4 with that crowding), and nothing in 14. With O₂ or O₃ as the only co-reactant, all 12 processes of Co, Cu, Ni and W really gave oxides, but it gave the metal in 7. It was off by a mean 122 K (23% of the absolute temperature; +89 K with its sign) in 11 lowest reported temperatures of growth, most of all on the nitrides, against 79 K for guessing their median. In 11 temperatures of decomposition, many only bounds and none on Cu or Ni, it was off by 264 K (51%; +264 K), or 135 K (26%; +84 K) with graphite, against 66 K. Those figures count as 650 °C the 2 that didn't grow below that, and the 7 that didn't decompose (1 with graphite)."], "members": [{"member": "NiAl(100)", "note": "Any metal from the precursor by itself grows at this compound face's rates, though it would soon cover the face, so such growth may be false. As the precursor lands, a ligand already lets go of much of its hold on the metal, so its binding includes that, and its first barriers aren't those of the whole molecule. Whether a search finds such a form is partly chance, and can make similar precursors' binding differ by over 2 eV. The precursor's carbon has no sink in the model's main runs, so any that stays shuts the face, and limits the growth by assumption. A lack of deposition by the precursor alone, or a window's upper end, is therefore no sign that it's stable. In the other limit, if its carbon can also become graphite with no barrier, which may be too easy, the precursor alone first goes on depositing at 50 °C in rev-vdW-DF2. Only bare C atoms and chains become graphite, so any other fragments can jam the face, and delay that by over 100 K. Growth counts as self-limited at 425 to 475 °C in rev-vdW-DF2; 250 to 500 °C in r²SCAN+rVV10; 400 to 475 °C in optB88-vdW, though it's unlimited at a lower temperature. Only thresholds tell the two apart, so it may still rise in step with the dose.", "rev-vdW-DF2": 0.0, "r²SCAN+rVV10": 0.0, "optB88-vdW": 0.0, "RPBE": 0.0}, {"member": "NiAl(110)", "note": "Any metal from the precursor by itself grows at this compound face's rates, though it would soon cover the face, so such growth may be false. As the precursor lands, a ligand already lets go of much of its hold on the metal, so its binding includes that, and its first barriers aren't those of the whole molecule. Whether a search finds such a form is partly chance, and can make similar precursors' binding differ by over 2 eV. The precursor's carbon has no sink in the model's main runs, so any that stays shuts the face, and limits the growth by assumption. A lack of deposition by the precursor alone, or a window's upper end, is therefore no sign that it's stable. In the other limit, if its carbon can also become graphite with no barrier, which may be too easy, the precursor alone first goes on depositing at 75 °C in rev-vdW-DF2. Only bare C atoms and chains become graphite, so any other fragments can jam the face, and delay that by over 100 K.", "rev-vdW-DF2": 0.0, "r²SCAN+rVV10": 0.0, "optB88-vdW": 0.0, "RPBE": 0.0}, {"member": "Ni₂Al₃(10-11)", "note": "Any metal from the precursor by itself grows at this compound face's rates, though it would soon cover the face, so such growth may be false. As the precursor lands, a ligand already lets go of much of its hold on the metal, so its binding includes that, and its first barriers aren't those of the whole molecule. Whether a search finds such a form is partly chance, and can make similar precursors' binding differ by over 2 eV. The precursor's carbon has no sink in the model's main runs, so any that stays shuts the face, and limits the growth by assumption. A lack of deposition by the precursor alone, or a window's upper end, is therefore no sign that it's stable. In the other limit, if its carbon can also become graphite with no barrier, which may be too easy, the precursor alone first goes on depositing at 100 °C in rev-vdW-DF2. Only bare C atoms and chains become graphite, so any other fragments can jam the face, and delay that by over 100 K. Growth counts as self-limited at 225 to 300 °C in rev-vdW-DF2; 400 to 475 °C in RPBE, though it's unlimited at a lower temperature. Only thresholds tell the two apart, so it may still rise in step with the dose. At 100 °C in RPBE, where no growth is given, Ni starts to deposit within 200 more cycles, though perhaps not as the pure film. A functional was run so long at one temperature at most, so growth may start late at others too. Near or below the simulated amounts of C* and N*, DFT's layers rebuild the face or react, so their saturation is unsure, and a real face may go on reacting.", "rev-vdW-DF2": 0.0, "r²SCAN+rVV10": 0.0, "optB88-vdW": 0.0, "RPBE": 0.0}], "agreement": {"margin": 25.0, "all methods but RPBE": {"on_each_member's_sign": {"agree": 0, "disagree": 0, "too_close_to_tell": 3}, "on_each_pair's_order": {"agree": 0, "disagree": 0, "too_close_to_tell": 3}}, "all methods": {"on_each_member's_sign": {"agree": 0, "disagree": 0, "too_close_to_tell": 3}, "on_each_pair's_order": {"agree": 0, "disagree": 0, "too_close_to_tell": 3}}, "r²SCAN+rVV10 against rev-vdW-DF2": {"on_each_member's_sign": {"agree": 0, "disagree": 0, "too_close_to_tell": 3}, "on_each_pair's_order": {"agree": 0, "disagree": 0, "too_close_to_tell": 3}, "mean_difference": 0.0, "mean_absolute_difference_as_percent_of_the_mean_size": null, "mean_absolute_difference_in_changes_between_members_as_percent_of_their_mean_size": null}, "optB88-vdW against rev-vdW-DF2": {"on_each_member's_sign": {"agree": 0, "disagree": 0, "too_close_to_tell": 3}, "on_each_pair's_order": {"agree": 0, "disagree": 0, "too_close_to_tell": 3}, "mean_difference": 0.0, "mean_absolute_difference_as_percent_of_the_mean_size": null, "mean_absolute_difference_in_changes_between_members_as_percent_of_their_mean_size": null}, "RPBE against rev-vdW-DF2": {"on_each_member's_sign": {"agree": 0, "disagree": 0, "too_close_to_tell": 3}, "on_each_pair's_order": {"agree": 0, "disagree": 0, "too_close_to_tell": 3}, "mean_difference": 0.0, "mean_absolute_difference_as_percent_of_the_mean_size": null, "mean_absolute_difference_in_changes_between_members_as_percent_of_their_mean_size": null}}}]}